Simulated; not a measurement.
{"material": "R-3m CuAlO₂(01-12) on Cmc2₁ BaMgF₄(010)", "family": "junctions of semiconductors and insulators", "design": {"substrate": "BaMgF4", "film": "CuAlO2", "fit": 1}, "method": "One abrupt interface between two stoichiometric slabs in vacuum, at 0 K, with the film strained to the substrate. Indices are on the axes of each space group's standard setting. Each crystal was relaxed beforehand in r²SCAN+rVV10 in VASP. The learned potential PET-MAD ranked its faces and endings, and with D3 chose the arrangement, and but for magnetic metals and some other magnets set the film's thinning and inner displacements and each slab's far face, which DFT holds as they are. r²SCAN+rVV10 in our DFT code (PAW, 480 eV, dipole correction) relaxed up to 6 Å on each side of the interface, and the same atoms of each slab alone, for up to three pairs of endings. The values are those of the pair with the highest work of separation less the cost of its two cuts, which is the potential's less what the bare slabs gain in DFT. Band edges are those of the unstrained bulk crystals in HSE06, plus any spin–orbit shift from r²SCAN in VASP, lined up by the atoms' potentials in each slab's middle, and followed to the interface along any field there.", "check_against_measurements": {"summary": "The valence offsets were compared with published measurements on 103 pairs, whatever face was measured, and the conduction offsets on 40, many of them derived from measured gaps. They were 0.91 and 0.93 eV off (root mean square). Half of the valence offsets were within 0.38 eV, but 19 missed by over 1 eV, and the worst by 3.9 eV. Sorted afterwards, those with a face that is said to be made neutral by a partly filled plane, or with a warning of a field, did no better than predicting no change, and those with a gap of over 6 eV were about 1.2 eV off. The work and the dipole are unchecked. About a fifth of the library was added after this comparison: most of its magnets, ordered alloys and semimetals, every crystal of over 24 atoms, and those with Pr, Nd or a noble gas.", "properties": {"valence offset": {"bar": "missed, with a mean error in a change of 0.92 eV, against a bar of 0.35 and 1.76 for predicting no change", "least_change_taken_as_resolved": "0.95 eV"}, "conduction offset": {"bar": "missed, with a mean error in a change of 0.70 eV, against a bar of 0.35 and 1.42 for predicting no change", "least_change_taken_as_resolved": "0.95 eV"}}}, "known_limit": "Our DFT code often warns that a k-mesh, which is shifted off Γ, lacks the crystal's symmetry. For 107 bulk crystals with that warning, the HSE06 gaps were within 0.1 eV of VASP's. Its effect on the slabs is untested.", "warnings": ["Nothing tests how far the two crystals would react in time, or whether this interface could be grown. Other faces, endings or oxygen contents can give very different values."], "substrate": {"formula": "BaMgF4", "space_group": "Cmc2_1", "lattice_lengths_A": [4.108, 14.245, 5.765], "face": "(010)", "cells_in_the_ending": 1, "outer_planes_before_relaxing": "F, F at 0.4 Å, Ba at 0.7 Å, MgF at 1.6 Å", "on_the_relaxed_bare_face": "each element's outermost atom lies at a depth of 0.0 Å for F, 0.9 Å for Ba and 1.4 Å for Mg", "hse06_gap_eV": 9.46, "r2scan_rvv10_gap_without_spin_orbit_coupling_eV": 8.11, "spin_orbit_coupling_included": true, "bare_ionisation_energy_eV": 10.08, "bare_electron_affinity_eV": 0.61}, "film": {"formula": "CuAlO2", "space_group": "R-3m", "lattice_lengths_A": [2.834, 2.834, 16.945], "face": "(01-12)", "cells_in_the_ending": 1, "outer_planes_before_relaxing": "O, CuAl at 0.5 Å, O at 1.0 Å, O at 2.4 Å", "on_the_relaxed_bare_face": "each element's outermost atom lies at a depth of 0.0 Å for O, 0.6 Å for Cu and 0.6 Å for Al", "note": "The lattice lengths are the unstrained crystal's, and the bare levels the strained film's.", "hse06_gap_eV": 3.5, "r2scan_rvv10_gap_without_spin_orbit_coupling_eV": 2.24, "spin_orbit_coupling_included": true, "bare_ionisation_energy_eV": 6.19, "bare_electron_affinity_eV": 2.69}, "fit": "3 cells of CuAlO₂(01-12) on 2 of BaMgF₄(010), with [01-1-1] along [001], in 47.4 Å² and 168 atoms; the film is strained by −2.0% and −3.4% in the plane and +1.9% along its normal", "values": {"valence_offset_eV": 5.29, "conduction_offset_eV": -0.67, "work_of_separation_J_per_m2": 0.92, "shortest_distance_across_A": 1.94, "interface_dipole_eV": 1.41, "alignment": "straddling (type I), with the lower conduction edge in CuAlO₂ and the higher valence edge in CuAlO₂"}, "standard_errors": {}, "definitions": {"valence_offset_eV": "The film's valence edge less the substrate's.", "conduction_offset_eV": "The film's conduction edge less the substrate's.", "work_of_separation_J_per_m2": "The energy to part the interface into two relaxed slabs, with the film still strained.", "shortest_distance_across_A": "The shortest distance between an atom of the substrate and one of the film.", "interface_dipole_eV": "How far joining raises the film's levels against the substrate's, from where a common vacuum level puts them."}, "search": ["the learned potential PET-MAD, with D3's dispersion, relaxed 32 placings, and has a work of separation of 1.02 J/m² for this one", "BaMgF₄ ends, before relaxing and in one cell of its face, in F, F at 0.4 Å, Ba at 0.7 Å, MgF at 1.6 Å", "CuAlO₂ ends, before relaxing and in one cell of its face, in O, CuAl at 0.5 Å, O at 1.0 Å, O at 2.4 Å"], "other_endings": [], "bonding": "shortest distance across 1.94 Å (Al–F, the film's atom first); contacts within 1.17 times their covalent radii and 0.7 Å of both atoms' shortest: Al–F 4.2 per nm² at 1.94 Å, O–Ba 6.3 per nm² at 2.59–2.70 Å, Al–Ba 2.1 per nm² at 3.33 Å", "structure": {"cell_A": [[0.0, 5.765, 0.0], [-8.217, 0.0, 0.0], [0.0, 0.0, 53.76]], "symbols": "F F Ba Mg F F F F Mg Ba F F F F Ba Mg F F F F Mg Ba F F F F Ba Mg F F F F Mg Ba F F F F Ba Mg F F F F Mg Ba F F F F Ba Mg F F F F Mg Ba F F F F Ba Mg F F F F Mg Ba F F O Cu Al O O Cu Al O O Cu Al O O Cu Al O O Cu Al O O Cu Al O O Cu Al O O Cu Al O O Cu Al O O Cu Al O O Cu Al O O Cu Al O O Cu Al O O Cu Al O O Cu Al O O Cu Al O O Cu Al O O Cu Al O O Cu Al O O Cu Al O O Cu Al O O Cu Al O O Cu Al O O Cu Al O", "substrate_atoms": 72, "positions_from_the_learned_potential_A": [[-2.05, 4.31, 7.21], [-2.05, 1.43, 7.58], [-4.11, 2.89, 8.07], [-2.05, 5.61, 8.65], [-4.11, 5.57, 8.82], [-2.05, 3.89, 9.73], [-2.05, 0.96, 10.28], [-4.11, 2.66, 11.11], [-2.05, 2.69, 11.25], [-4.11, 5.75, 12.08], [-2.05, 4.2, 12.44], [-2.05, 1.51, 12.81], [-4.11, 4.4, 14.33], [-0.0, 1.32, 14.7], [-2.05, 2.87, 15.06], [-4.11, 5.57, 15.88], [-2.05, 5.54, 16.01], [-4.11, 3.82, 16.81], [-4.11, 0.94, 17.45], [-2.05, 2.66, 18.25], [-4.11, 2.69, 18.38], [-2.05, 5.75, 19.2], [-4.11, 4.2, 19.56], [-0.0, 1.51, 19.93], [-2.05, 4.4, 21.45], [-2.05, 1.32, 21.82], [-4.11, 2.88, 22.13], [-2.01, 5.57, 23.0], [-4.11, 5.54, 23.17], [-1.93, 3.82, 23.97], [-1.98, 0.94, 24.64], [-0.0, 2.56, 25.76], [-2.09, 2.67, 25.56], [-0.0, 5.56, 26.27], [-2.12, 4.25, 26.59], [-2.57, 1.76, 27.26], [-6.16, 4.31, 7.21], [-6.16, 1.43, 7.58], [-0.0, 2.89, 8.07], [-6.16, 5.61, 8.65], [-0.0, 5.57, 8.82], [-6.16, 3.89, 9.73], [-6.16, 0.96, 10.28], [-8.22, 2.66, 11.11], [-6.16, 2.69, 11.25], [-8.22, 5.75, 12.08], [-6.16, 4.2, 12.44], [-6.16, 1.51, 12.81], [-8.22, 4.4, 14.33], [-4.11, 1.32, 14.7], [-6.16, 2.87, 15.06], [-8.22, 5.57, 15.88], [-6.16, 5.54, 16.01], [-8.22, 3.82, 16.81], [-8.22, 0.94, 17.45], [-6.16, 2.66, 18.25], [-8.22, 2.69, 18.38], [-6.16, 5.75, 19.2], [-8.22, 4.2, 19.56], [-4.11, 1.51, 19.93], [-6.16, 4.4, 21.45], [-6.16, 1.32, 21.82], [-0.0, 2.88, 22.09], [-6.21, 5.57, 23.0], [-0.0, 5.59, 23.1], [-6.29, 3.82, 23.97], [-6.24, 0.94, 24.64], [-4.11, 2.67, 25.15], [-6.13, 2.67, 25.56], [-4.11, 5.65, 26.0], [-6.1, 4.25, 26.59], [-5.66, 1.76, 27.26], [-5.48, 1.15, 46.55], [-5.48, 2.91, 46.02], [-4.11, 0.19, 45.92], [-5.48, 4.69, 45.53], [-4.11, 0.51, 44.09], [-4.11, 2.27, 43.57], [-5.48, 5.13, 43.59], [-4.11, 4.01, 43.04], [-5.48, 5.64, 41.73], [-5.48, 1.63, 41.18], [-4.11, 4.51, 41.18], [-5.48, 3.38, 40.64], [-4.11, 4.98, 39.32], [-4.11, 0.96, 38.78], [-5.48, 3.84, 38.78], [-4.11, 2.71, 38.24], [-5.48, 4.31, 36.92], [-5.48, 0.29, 36.38], [-4.11, 3.18, 36.38], [-5.48, 2.04, 35.83], [-4.11, 3.64, 34.52], [-4.11, 5.39, 33.97], [-5.48, 2.51, 33.98], [-4.12, 1.37, 33.42], [-5.47, 3.01, 32.12], [-5.47, 4.76, 31.55], [-4.11, 1.87, 31.52], [-5.49, 0.75, 31.01], [-4.11, 2.35, 29.63], [-4.11, 4.14, 29.24], [-5.51, 1.19, 29.06], [-4.11, 0.09, 28.62], [-0.01, 1.15, 46.55], [-0.01, 2.91, 46.02], [-6.85, 0.19, 45.92], [-0.01, 4.69, 45.53], [-6.85, 0.51, 44.09], [-6.85, 2.27, 43.57], [-0.01, 5.13, 43.59], [-6.85, 4.01, 43.04], [-0.01, 5.64, 41.73], [-0.01, 1.63, 41.18], [-6.85, 4.51, 41.18], [-0.01, 3.38, 40.64], [-6.85, 4.98, 39.32], [-6.85, 0.96, 38.78], [-0.01, 3.84, 38.78], [-6.85, 2.71, 38.24], [-0.01, 4.31, 36.92], [-0.01, 0.29, 36.38], [-6.85, 3.18, 36.38], [-0.01, 2.04, 35.83], [-6.85, 3.64, 34.52], [-6.85, 5.39, 33.97], [-0.01, 2.51, 33.98], [-6.85, 1.37, 33.44], [-0.01, 3.0, 32.14], [-0.0, 4.74, 31.64], [-6.83, 1.88, 31.59], [-0.01, 0.74, 31.16], [-6.88, 2.34, 29.7], [-6.89, 4.13, 29.26], [-0.01, 1.09, 29.39], [-6.92, 0.1, 28.67], [-2.75, 1.15, 46.55], [-2.74, 2.91, 46.02], [-1.38, 0.19, 45.92], [-2.75, 4.69, 45.53], [-1.38, 0.51, 44.09], [-1.37, 2.27, 43.57], [-2.75, 5.13, 43.59], [-1.38, 4.01, 43.04], [-2.75, 5.64, 41.73], [-2.74, 1.63, 41.18], [-1.38, 4.51, 41.18], [-2.75, 3.38, 40.64], [-1.38, 4.98, 39.32], [-1.38, 0.96, 38.78], [-2.74, 3.84, 38.78], [-1.38, 2.71, 38.24], [-2.75, 4.31, 36.92], [-2.74, 0.29, 36.38], [-1.38, 3.18, 36.38], [-2.75, 2.04, 35.83], [-1.38, 3.64, 34.52], [-1.38, 5.39, 33.97], [-2.74, 2.51, 33.98], [-1.38, 1.38, 33.44], [-2.76, 3.01, 32.12], [-2.75, 4.76, 31.55], [-1.4, 1.88, 31.59], [-2.74, 0.75, 31.01], [-1.35, 2.34, 29.7], [-1.34, 4.13, 29.26], [-2.72, 1.19, 29.06], [-1.31, 0.1, 28.67]], "relaxed_positions_A": [[-2.05, 4.31, 7.21], [-2.05, 1.43, 7.58], [-4.11, 2.89, 8.07], [-2.05, 5.61, 8.65], [-4.11, 5.57, 8.82], [-2.05, 3.89, 9.73], [-2.05, 0.96, 10.28], [-4.11, 2.66, 11.11], [-2.05, 2.69, 11.25], [-4.11, 5.75, 12.08], [-2.05, 4.2, 12.44], [-2.05, 1.51, 12.81], [-4.11, 4.4, 14.33], [0.0, 1.32, 14.7], [-2.05, 2.87, 15.06], [-4.11, 5.57, 15.88], [-2.05, 5.54, 16.01], [-4.11, 3.82, 16.81], [-4.11, 0.94, 17.45], [-2.05, 2.66, 18.25], [-4.11, 2.69, 18.38], [-2.05, 5.75, 19.2], [-4.11, 4.2, 19.56], [0.0, 1.51, 19.93], [-2.05, 4.4, 21.45], [-2.05, 1.32, 21.82], [-4.11, 2.87, 22.2], [-2.02, 5.57, 23.01], [-4.11, 5.53, 23.16], [-1.94, 3.79, 23.92], [-1.98, 0.94, 24.63], [-0.0, 2.57, 25.69], [-2.09, 2.68, 25.56], [-0.0, 5.6, 26.33], [-2.1, 4.29, 26.52], [-2.56, 1.79, 27.25], [-6.16, 4.31, 7.21], [-6.16, 1.43, 7.58], [-0.0, 2.89, 8.07], [-6.16, 5.61, 8.65], [-0.0, 5.57, 8.82], [-6.16, 3.89, 9.73], [-6.16, 0.96, 10.28], [-8.22, 2.66, 11.11], [-6.16, 2.69, 11.25], [-8.22, 5.75, 12.08], [-6.16, 4.2, 12.44], [-6.16, 1.51, 12.81], [-8.22, 4.4, 14.33], [-4.11, 1.32, 14.7], [-6.16, 2.87, 15.06], [-8.22, 5.57, 15.88], [-6.16, 5.54, 16.01], [-8.22, 3.82, 16.81], [-8.22, 0.94, 17.45], [-6.16, 2.66, 18.25], [-8.22, 2.69, 18.38], [-6.16, 5.75, 19.2], [-8.22, 4.2, 19.56], [-4.11, 1.51, 19.93], [-6.16, 4.4, 21.45], [-6.16, 1.32, 21.82], [-0.0, 2.87, 22.14], [-6.2, 5.57, 23.01], [-0.0, 5.58, 23.06], [-6.28, 3.79, 23.93], [-6.24, 0.94, 24.63], [-4.11, 2.67, 25.11], [-6.13, 2.68, 25.56], [-4.11, 5.68, 26.05], [-6.12, 4.29, 26.52], [-5.66, 1.79, 27.25], [-5.48, 1.14, 46.59], [-5.48, 2.9, 46.05], [-4.11, 0.18, 45.96], [-5.48, 4.69, 45.56], [-4.11, 0.5, 44.12], [-4.11, 2.26, 43.6], [-5.48, 5.12, 43.63], [-4.11, 4.0, 43.07], [-5.48, 5.64, 41.76], [-5.48, 1.62, 41.22], [-4.11, 4.51, 41.22], [-5.48, 3.37, 40.67], [-4.11, 4.97, 39.36], [-4.11, 0.95, 38.81], [-5.48, 3.84, 38.81], [-4.11, 2.7, 38.27], [-5.48, 4.3, 36.96], [-5.48, 0.28, 36.41], [-4.11, 3.17, 36.41], [-5.48, 2.03, 35.87], [-4.11, 3.63, 34.55], [-4.11, 5.38, 34.01], [-5.48, 2.5, 34.01], [-4.11, 1.37, 33.44], [-5.47, 3.02, 32.15], [-5.47, 4.78, 31.59], [-4.11, 1.88, 31.55], [-5.49, 0.76, 31.02], [-4.11, 2.38, 29.64], [-4.11, 4.17, 29.27], [-5.5, 1.22, 29.09], [-4.11, 0.12, 28.63], [-0.01, 1.14, 46.59], [-0.0, 2.9, 46.05], [-6.85, 0.18, 45.96], [-0.01, 4.69, 45.56], [-6.85, 0.5, 44.12], [-6.85, 2.26, 43.6], [-0.0, 5.12, 43.63], [-6.85, 4.0, 43.07], [-0.01, 5.64, 41.76], [-0.0, 1.62, 41.22], [-6.85, 4.51, 41.22], [-0.0, 3.37, 40.67], [-6.85, 4.97, 39.36], [-6.85, 0.95, 38.81], [-0.0, 3.84, 38.81], [-6.85, 2.7, 38.27], [-0.0, 4.3, 36.96], [-0.0, 0.28, 36.41], [-6.85, 3.17, 36.41], [-0.0, 2.03, 35.87], [-6.85, 3.63, 34.55], [-6.85, 5.38, 34.01], [-0.0, 2.5, 34.01], [-6.84, 1.37, 33.46], [-0.0, 3.0, 32.17], [-0.0, 4.75, 31.67], [-6.83, 1.89, 31.62], [-0.0, 0.74, 31.17], [-6.88, 2.37, 29.72], [-6.88, 4.16, 29.3], [-0.0, 1.11, 29.41], [-6.92, 0.13, 28.68], [-2.74, 1.14, 46.59], [-2.74, 2.9, 46.05], [-1.37, 0.18, 45.96], [-2.74, 4.69, 45.56], [-1.37, 0.5, 44.12], [-1.37, 2.26, 43.6], [-2.74, 5.12, 43.63], [-1.37, 4.0, 43.07], [-2.74, 5.64, 41.76], [-2.74, 1.62, 41.22], [-1.37, 4.51, 41.22], [-2.74, 3.37, 40.67], [-1.37, 4.97, 39.36], [-1.37, 0.95, 38.81], [-2.74, 3.84, 38.81], [-1.37, 2.7, 38.27], [-2.74, 4.3, 36.96], [-2.74, 0.28, 36.41], [-1.37, 3.17, 36.41], [-2.74, 2.03, 35.87], [-1.37, 3.63, 34.55], [-1.37, 5.38, 34.01], [-2.74, 2.5, 34.01], [-1.38, 1.37, 33.46], [-2.75, 3.02, 32.15], [-2.75, 4.78, 31.59], [-1.4, 1.89, 31.62], [-2.74, 0.76, 31.02], [-1.35, 2.37, 29.72], [-1.34, 4.16, 29.3], [-2.72, 1.22, 29.1], [-1.31, 0.13, 28.68]], "largest_force_eV_per_A": 0.059}, "run_times": ["structure search with the learned potential PET-MAD and D3 (168 atoms): 298 s on 16 vCPUs (AMD EPYC).", "r²SCAN+rVV10 potentials and edges of a bulk crystal in our DFT code, 2 runs (4 to 12 atoms): 5 to 6 s each on 16 vCPUs (AMD EPYC).", "HSE06 band edges of a bulk crystal in our DFT code, 2 runs (4 to 12 atoms): 6 to 13 s each on 16 vCPUs (AMD EPYC).", "r²SCAN+rVV10 relaxation of a slab in our DFT code, 3 runs (72 to 168 atoms): 64 to 597 s each on 16 vCPUs (AMD EPYC).", "r²SCAN+rVV10 single point of a slab in our DFT code, 3 runs (72 to 168 atoms): 50 to 241 s each on 16 vCPUs (AMD EPYC)."]}